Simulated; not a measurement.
{"material": "amorphous Si₁₄Ga₅Te₇₂.₁Se₈.₉", "family": "chalcogenide glasses", "design": {"Ge": 0, "As": 0, "Sb": 0, "Si": 14, "Ga": 5, "chalcogens": {"Te": 89, "Se": 11}}, "nominal_atomic_percent": {"Si": 14, "Ga": 5, "Te": 72.09, "Se": 8.91}, "method": "One small cell of this glass, which a learned potential quenched from the melt. r²SCAN-D3 in the DFT code relaxed the atoms without spin, in a cell whose volume the potential had set, and HSE06 was run on the result. A gap lies between a cell's highest filled and lowest empty levels at Γ. The gap without tail states leaves about four orbitals per hundred atoms out of each band. The formation energy is from the elements' crystals, with no correction. The quench is many orders of magnitude faster than any real melt's, and the glass has no hydrogen or pores, so a deposited film may be denser or lighter. This composition may crystallise or unmix when it is really melted. In tests r²SCAN-D3 lowered the potential's resting cells by 20 to 75 meV/atom, so the potential's structures are approximate.", "check_against_measurements": "None of these values has been checked against measurements.", "atoms_in_the_cell": {"Ga": 4, "Se": 7, "Si": 11, "Te": 57}, "shows_crystalline_order": false, "formation_energy_ev_per_atom": -0.026, "r2scan_gap_ev": 0.234, "r2scan_gap_without_tail_states_ev": 0.983, "hse06_gap_ev": 0.367, "hse06_gap_without_tail_states_ev": 1.354, "relaxation": {"converged": true, "steps": 21, "energy_change_ev": -3.44, "largest_force_left_ev_per_angstrom": 0.032}, "structure_from_the_learned_potential": {"cubic_cell_side_angstrom": 14.124, "positions_angstrom": {"Ga": [[12.637, 4.969, 4.214], [13.968, 10.848, 4.552], [4.224, 2.172, 11.698], [2.127, 2.703, 3.056]], "Se": [[11.533, 0.506, 6.409], [14.006, 2.836, 4.203], [8.028, 6.444, 10.047], [1.025, 10.063, 2.587], [4.49, 7.111, 10.875], [3.274, 12.0, 7.136], [6.887, 9.296, 12.651]], "Si": [[1.441, 10.879, 7.961], [10.028, 13.031, 7.085], [6.162, 5.535, 11.04], [2.129, 6.31, 4.27], [9.029, 5.086, 4.841], [13.643, 13.973, 7.015], [8.543, 8.051, 11.629], [13.537, 5.47, 11.106], [5.275, 7.681, 12.95], [0.3, 3.596, 6.361], [4.369, 11.041, 8.924]], "Te": [[6.304, 9.731, 7.97], [2.292, 5.157, 6.531], [10.475, 4.466, 2.859], [1.584, 12.434, 1.566], [5.87, 0.932, 13.343], [9.979, 8.735, 1.048], [11.352, 10.918, 4.238], [1.652, 4.701, 10.241], [10.746, 10.634, 7.159], [3.522, 8.525, 0.432], [13.726, 12.324, 8.929], [5.266, 0.188, 3.156], [12.826, 7.376, 9.592], [6.259, 5.418, 13.575], [11.978, 0.379, 2.242], [11.476, 13.818, 11.044], [9.781, 0.823, 12.94], [4.621, 7.68, 7.064], [3.101, 5.004, 2.362], [9.052, 3.387, 6.712], [3.578, 1.467, 4.912], [2.462, 9.746, 9.956], [11.725, 3.281, 13.474], [9.995, 6.773, 13.25], [9.818, 9.906, 10.435], [3.01, 0.155, 10.504], [2.311, 3.606, 12.805], [12.393, 9.383, 11.446], [13.671, 5.905, 13.619], [5.733, 10.695, 1.548], [8.13, 13.166, 5.387], [8.511, 12.407, 13.183], [0.723, 13.304, 4.914], [5.2, 12.642, 10.715], [6.396, 2.897, 6.013], [13.847, 0.287, 12.56], [0.547, 11.855, 13.159], [6.511, 13.941, 7.515], [4.73, 11.471, 3.965], [0.394, 9.165, 6.488], [8.825, 13.767, 9.181], [11.804, 3.665, 10.77], [12.381, 4.975, 6.839], [6.596, 5.04, 4.159], [1.042, 8.253, 13.094], [3.746, 8.305, 4.52], [5.646, 3.409, 9.849], [13.974, 7.054, 3.432], [1.862, 1.374, 0.811], [9.802, 7.294, 5.844], [11.649, 11.872, 1.518], [7.721, 7.547, 2.28], [7.997, 12.648, 1.762], [0.725, 1.809, 8.091], [7.917, 8.948, 4.641], [9.38, 1.191, 2.436], [5.938, 2.521, 1.432]]}}, "structure_relaxed_by_dft": {"cubic_cell_side_angstrom": 14.124, "positions_angstrom": {"Ga": [[12.757, 5.199, 4.309], [13.91, 10.9, 4.371], [4.448, 1.981, 11.869], [2.226, 2.823, 3.013]], "Se": [[11.507, 0.749, 6.531], [14.067, 3.021, 4.099], [8.043, 6.223, 10.026], [0.881, 10.148, 2.316], [4.349, 6.621, 10.819], [3.071, 12.295, 7.153], [6.797, 9.064, 12.397]], "Si": [[1.309, 10.973, 7.902], [9.936, 13.215, 6.837], [6.216, 5.257, 11.036], [2.319, 6.36, 4.372], [9.076, 5.177, 4.915], [13.569, 13.971, 6.912], [8.565, 7.84, 11.575], [13.538, 5.181, 11.504], [5.228, 7.407, 12.787], [0.337, 3.547, 6.314], [4.251, 11.195, 8.791]], "Te": [[6.232, 9.935, 7.85], [2.347, 5.079, 6.575], [10.614, 4.856, 2.93], [1.83, 12.276, 1.282], [5.781, 0.64, 13.69], [10.506, 8.583, 0.914], [11.292, 10.927, 4.053], [1.465, 3.828, 10.795], [10.763, 10.825, 6.763], [3.541, 8.417, 0.252], [13.685, 12.476, 8.941], [5.044, 0.005, 3.516], [13.27, 7.13, 9.858], [6.327, 5.259, 13.574], [12.347, 0.613, 2.282], [11.136, 13.581, 11.328], [9.142, 0.67, 13.135], [5.08, 7.532, 7.249], [3.246, 5.109, 2.399], [9.156, 3.606, 6.893], [3.599, 1.759, 4.986], [2.442, 9.757, 9.789], [11.525, 2.346, 0.256], [10.044, 6.609, 13.2], [9.875, 9.567, 10.253], [2.871, 0.137, 10.896], [2.92, 3.798, 13.174], [12.374, 9.285, 11.332], [13.848, 5.827, 13.936], [5.399, 11.129, 1.578], [8.167, 13.742, 5.1], [8.264, 12.072, 13.158], [0.59, 13.364, 4.76], [5.194, 12.778, 10.54], [6.293, 3.792, 6.588], [13.067, 1.318, 11.876], [14.032, 12.453, 13.394], [6.428, 13.682, 7.307], [4.417, 11.418, 4.118], [0.463, 9.274, 6.32], [8.666, 13.752, 8.995], [11.65, 3.595, 10.913], [12.363, 4.817, 6.88], [6.751, 4.796, 4.013], [1.222, 7.971, 12.964], [4.277, 7.975, 4.613], [6.007, 3.02, 10.001], [0.053, 7.194, 3.526], [1.856, 1.68, 0.662], [9.391, 7.379, 6.104], [11.845, 12.367, 1.004], [8.061, 7.787, 2.073], [8.17, 11.877, 1.755], [0.861, 1.694, 7.895], [7.944, 9.082, 4.417], [8.87, 1.881, 1.911], [6.21, 2.49, 1.581]]}}, "run_times": ["a learned potential's quench at 0.5 K/ps in LAMMPS, 4 melts to a run, 4 runs (399 to 401 atoms): 7,049 to 7,253 s each on 4 vCPUs (AMD EPYC).", "a learned potential's quench of 6 small cells in LAMMPS (79 atoms): 246 s on 4 vCPUs (AMD EPYC).", "r²SCAN-D3 relaxation, 6 runs (79 atoms): 183 to 784 s each on 16 vCPUs (AMD EPYC, Intel Xeon).", "r²SCAN-D3 single point, 6 runs (79 atoms): 10 to 19 s each on 16 vCPUs (AMD EPYC).", "HSE06 single point, 6 runs (79 atoms): 27 to 47 s each on 16 vCPUs (AMD EPYC)."]}